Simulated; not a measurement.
{"material": "Amm2 KNbO₃(100) on Pm-3m SrZrO₃(100)", "family": "junctions of semiconductors and insulators", "design": {"substrate": "SrZrO3 Pm-3m", "film": "KNbO3", "fit": 1}, "method": "One abrupt interface between two stoichiometric slabs in vacuum, at 0 K, with the film strained to the substrate. Indices are on the axes of each space group's standard setting. Each crystal was relaxed beforehand in r²SCAN+rVV10 in VASP. The learned potential PET-MAD ranked its faces and endings, and with D3 chose the arrangement, and but for magnetic metals and some other magnets set the film's thinning and inner displacements and each slab's far face, which DFT holds as they are. r²SCAN+rVV10 in our DFT code (PAW, 480 eV, dipole correction) relaxed up to 6 Å on each side of the interface, and the same atoms of each slab alone, for up to three pairs of endings. The values are those of the pair with the highest work of separation less the cost of its two cuts, which is the potential's less what the bare slabs gain in DFT. Band edges are those of the unstrained bulk crystals in HSE06, plus any spin–orbit shift from r²SCAN in VASP, lined up by the atoms' potentials in each slab's middle, and followed to the interface along any field there.", "check_against_measurements": {"summary": "The valence offsets were compared with published measurements on 103 pairs, whatever face was measured, and the conduction offsets on 40, many of them derived from measured gaps. They were 0.91 and 0.93 eV off (root mean square). Half of the valence offsets were within 0.38 eV, but 19 missed by over 1 eV, and the worst by 3.9 eV. Sorted afterwards, those with a face that is said to be made neutral by a partly filled plane, or with a warning of a field, did no better than predicting no change, and those with a gap of over 6 eV were about 1.2 eV off. The work and the dipole are unchecked. About a fifth of the library was added after this comparison: most of its magnets, ordered alloys and semimetals, every crystal of over 24 atoms, and those with Pr, Nd or a noble gas.", "properties": {"valence offset": {"bar": "missed, with a mean error in a change of 0.92 eV, against a bar of 0.35 and 1.76 for predicting no change", "least_change_taken_as_resolved": "0.95 eV"}, "conduction offset": {"bar": "missed, with a mean error in a change of 0.70 eV, against a bar of 0.35 and 1.42 for predicting no change", "least_change_taken_as_resolved": "0.95 eV"}}}, "warnings": ["Nothing tests how far the two crystals would react in time, or whether this interface could be grown. Other faces, endings or oxygen contents can give very different values."], "caution": "Some of these results are doubtful; see the notes after them.", "substrate": {"formula": "SrZrO3", "space_group": "Pm-3m", "lattice_lengths_A": [4.14, 4.14, 4.14], "face": "(100)", "cells_in_the_ending": 1, "outer_planes_before_relaxing": "ZrO₂, SrO at 2.1 Å", "on_the_relaxed_bare_face": "each element's outermost atom lies at a depth of 0.0 Å for O, 0.3 Å for Zr and 2.1 Å for Sr", "hse06_gap_eV": 4.85, "r2scan_rvv10_gap_without_spin_orbit_coupling_eV": 3.9, "spin_orbit_coupling_included": true, "bare_ionisation_energy_eV": 5.9, "bare_electron_affinity_eV": 1.05}, "film": {"formula": "KNbO3", "space_group": "Amm2", "lattice_lengths_A": [3.965, 5.683, 5.701], "face": "(100)", "cells_in_the_ending": 2, "outer_planes_before_relaxing": "KO, Nb₂O₄ at 2.0 Å", "on_the_relaxed_bare_face": "each element's outermost atom lies at a depth of 0.0 Å for K, 0.1 Å for O and 1.8 Å for Nb", "note": "The lattice lengths are the unstrained crystal's, and the bare levels the strained film's.", "hse06_gap_eV": 3.29, "r2scan_rvv10_gap_without_spin_orbit_coupling_eV": 2.38, "spin_orbit_coupling_included": true, "bare_ionisation_energy_eV": 5.77, "bare_electron_affinity_eV": 2.48}, "fit": "2 cells of KNbO₃(100) on 2 of SrZrO₃(100), with [001] along [011], in 34.3 Å² and 100 atoms; the film is strained by +3.0% and +2.7% in the plane and −1.7% along its normal", "values": {"valence_offset_eV": -1.31, "conduction_offset_eV": -2.87, "work_of_separation_J_per_m2": 1.02, "shortest_distance_across_A": 2.18, "interface_dipole_eV": -1.45, "alignment": "staggered (type II), with the lower conduction edge in KNbO₃ and the higher valence edge in SrZrO₃"}, "standard_errors": {}, "definitions": {"valence_offset_eV": "The film's valence edge less the substrate's.", "conduction_offset_eV": "The film's conduction edge less the substrate's.", "work_of_separation_J_per_m2": "The energy to part the interface into two relaxed slabs, with the film still strained.", "shortest_distance_across_A": "The shortest distance between an atom of the substrate and one of the film.", "interface_dipole_eV": "How far joining raises the film's levels against the substrate's, from where a common vacuum level puts them."}, "search": ["the learned potential PET-MAD, with D3's dispersion, relaxed 32 placings of 2 pairs of endings, and has a work of separation of 1.11 J/m² for this one", "SrZrO₃ ends, before relaxing and in one cell of its face, in ZrO₂, SrO at 2.1 Å", "KNbO₃(100) is made neutral by a partly filled outer plane, and ends, before relaxing and in 2 cells of its face, in KO, Nb₂O₄ at 2.0 Å"], "other_endings": ["in the same DFT with SrZrO₃ ending in SrO, ZrO₂ at 2.1 Å, which ranks 0.42 J/m² behind: valence offset −1.38 eV, conduction offset −2.93 eV, dipole −0.70 eV and work of separation 0.56 J/m², with a bare ionisation energy of 5.09 eV for SrZrO₃ and K–O nearest across (its joined cell's furthest atom, of O, moved 0.53 Å)"], "bonding": "shortest distance across 2.18 Å (O–Zr, the film's atom first); contacts within 1.17 times their covalent radii and 0.7 Å of both atoms' shortest: O–Zr 2.9 per nm² at 2.18 Å, K–O 8.8 per nm² at 2.68–2.95 Å", "structure": {"cell_A": [[4.14, 4.14, 0.0], [-4.14, 4.14, 0.0], [0.0, 0.0, 53.76]], "symbols": "Sr O Zr O O Sr O Zr O O Sr O Zr O O Sr O Zr O O Sr O Zr O O Sr O Zr O O Sr O Zr O O Sr O Zr O O Sr O Zr O O Sr O Zr O O K O Nb O O Nb O O K O K O Nb O O Nb O O K O K O Nb O O Nb O O K O K O Nb O O Nb O O K O K O Nb O O Nb O O O K", "substrate_atoms": 50, "positions_from_the_learned_potential_A": [[-4.13, 4.15, 7.03], [2.05, 2.05, 6.72], [-2.07, 6.21, 8.74], [-0.0, 2.06, 8.8], [-2.07, 4.14, 8.8], [-0.0, 8.28, 10.94], [-2.07, 6.21, 10.88], [2.07, 2.07, 12.93], [0.0, 2.07, 12.93], [-2.07, 4.14, 12.93], [0.0, 0.0, 15.0], [2.07, 2.07, 15.0], [2.07, 2.07, 17.07], [0.0, 2.07, 17.07], [-2.07, 4.14, 17.07], [0.0, 0.0, 19.14], [2.07, 2.07, 19.14], [-2.07, 6.19, 21.17], [0.01, 2.52, 21.21], [-2.54, 4.14, 21.04], [-4.09, 4.13, 23.35], [-2.03, 5.87, 23.22], [-2.07, 6.19, 25.14], [0.01, 2.02, 25.14], [-2.06, 4.18, 25.51], [0.01, 4.15, 7.03], [2.05, 6.19, 6.72], [2.07, 6.21, 8.74], [-0.0, 6.2, 8.8], [2.07, 4.14, 8.8], [-0.0, 4.14, 10.94], [2.07, 6.21, 10.88], [2.07, 6.21, 12.93], [0.0, 6.21, 12.93], [2.07, 4.14, 12.93], [0.0, 4.14, 15.0], [2.07, 6.21, 15.0], [2.07, 6.21, 17.07], [0.0, 6.21, 17.07], [2.07, 4.14, 17.07], [0.0, 4.14, 19.14], [2.07, 6.21, 19.14], [-2.08, 2.09, 21.23], [0.0, 5.75, 21.17], [2.51, 4.13, 21.31], [-0.03, 4.12, 23.36], [-2.11, 2.38, 23.27], [-2.07, 2.08, 25.35], [-0.02, 6.32, 25.22], [2.05, 4.14, 24.95], [0.11, 3.97, 47.04], [-2.02, 5.97, 46.96], [-1.87, 1.99, 44.9], [-1.95, 3.82, 45.13], [-0.04, 1.9, 45.13], [-1.78, 6.22, 45.24], [2.14, 3.99, 45.17], [0.14, 6.0, 45.16], [0.19, 4.05, 43.1], [2.14, 6.0, 43.05], [-3.93, 4.07, 43.13], [-1.98, 6.02, 43.05], [-1.77, 2.1, 41.11], [-1.92, 3.93, 41.11], [0.07, 1.94, 41.11], [-1.77, 6.23, 41.11], [2.22, 3.93, 41.11], [0.07, 6.08, 41.11], [0.21, 4.08, 39.16], [2.14, 6.0, 39.16], [-3.93, 4.08, 39.16], [-2.0, 6.0, 39.16], [-1.77, 2.1, 37.21], [-1.92, 3.93, 37.21], [0.07, 1.94, 37.21], [-1.77, 6.23, 37.21], [2.22, 3.93, 37.21], [0.07, 6.08, 37.21], [0.21, 4.08, 35.26], [2.14, 6.0, 35.26], [-3.93, 4.08, 35.26], [-2.0, 6.0, 35.26], [-1.77, 2.1, 33.31], [-1.92, 3.93, 33.31], [0.07, 1.94, 33.31], [-1.77, 6.23, 33.31], [2.22, 3.93, 33.31], [0.07, 6.08, 33.31], [0.23, 4.07, 31.29], [2.16, 6.02, 31.32], [-3.95, 4.06, 31.32], [-2.01, 5.99, 31.36], [-1.78, 2.11, 29.26], [-1.99, 3.99, 29.28], [0.1, 1.88, 29.29], [-1.83, 6.13, 29.52], [2.19, 3.8, 29.29], [-0.01, 6.05, 29.34], [2.09, 5.96, 27.47], [0.06, 8.2, 27.31]], "relaxed_positions_A": [[-4.13, 4.15, 7.03], [2.05, 2.05, 6.72], [-2.07, 6.21, 8.74], [-0.0, 2.06, 8.8], [-2.07, 4.14, 8.8], [0.0, 8.28, 10.94], [-2.07, 6.21, 10.88], [2.07, 2.07, 12.93], [0.0, 2.07, 12.93], [-2.07, 4.14, 12.93], [0.0, 0.0, 15.0], [2.07, 2.07, 15.0], [2.07, 2.07, 17.07], [0.0, 2.07, 17.07], [-2.07, 4.14, 17.07], [0.0, 0.0, 19.14], [2.07, 2.07, 19.14], [-2.07, 6.19, 21.16], [0.01, 2.51, 21.22], [-2.54, 4.14, 21.05], [-4.09, 4.13, 23.32], [-2.04, 5.86, 23.23], [-2.07, 6.18, 25.14], [0.01, 2.0, 25.17], [-2.04, 4.18, 25.55], [0.01, 4.15, 7.03], [2.05, 6.19, 6.72], [2.07, 6.21, 8.74], [-0.0, 6.2, 8.8], [2.07, 4.14, 8.8], [0.0, 4.14, 10.94], [2.07, 6.21, 10.88], [2.07, 6.21, 12.93], [0.0, 6.21, 12.93], [2.07, 4.14, 12.93], [0.0, 4.14, 15.0], [2.07, 6.21, 15.0], [2.07, 6.21, 17.07], [0.0, 6.21, 17.07], [2.07, 4.14, 17.07], [0.0, 4.14, 19.14], [2.07, 6.21, 19.14], [-2.08, 2.09, 21.22], [-0.0, 5.77, 21.19], [2.48, 4.13, 21.33], [-0.03, 4.13, 23.34], [-2.1, 2.38, 23.28], [-2.07, 2.08, 25.32], [-0.01, 6.33, 25.23], [2.04, 4.14, 24.96], [0.11, 3.97, 47.06], [-2.02, 5.97, 46.98], [-1.87, 1.99, 44.92], [-1.95, 3.82, 45.15], [-0.04, 1.91, 45.15], [-1.78, 6.22, 45.25], [2.15, 4.0, 45.18], [0.14, 6.0, 45.18], [0.19, 4.05, 43.12], [2.14, 6.0, 43.07], [-3.93, 4.07, 43.15], [-1.98, 6.02, 43.06], [-1.76, 2.1, 41.12], [-1.92, 3.94, 41.13], [0.08, 1.94, 41.12], [-1.76, 6.24, 41.12], [2.22, 3.94, 41.13], [0.08, 6.08, 41.12], [0.22, 4.08, 39.18], [2.14, 6.0, 39.18], [-3.92, 4.08, 39.18], [-2.0, 6.0, 39.18], [-1.76, 2.1, 37.22], [-1.92, 3.94, 37.23], [0.08, 1.94, 37.22], [-1.76, 6.24, 37.22], [2.22, 3.94, 37.23], [0.08, 6.08, 37.22], [0.22, 4.08, 35.28], [2.14, 6.0, 35.28], [-3.92, 4.08, 35.28], [-2.0, 6.0, 35.28], [-1.76, 2.1, 33.33], [-1.92, 3.94, 33.33], [0.08, 1.94, 33.33], [-1.76, 6.24, 33.33], [2.22, 3.94, 33.33], [0.08, 6.08, 33.33], [0.23, 4.07, 31.3], [2.16, 6.02, 31.36], [-3.95, 4.06, 31.33], [-2.0, 6.0, 31.38], [-1.79, 2.1, 29.26], [-1.99, 3.99, 29.31], [0.1, 1.88, 29.31], [-1.84, 6.13, 29.53], [2.18, 3.81, 29.32], [-0.01, 6.04, 29.37], [2.1, 5.97, 27.49], [0.05, 8.21, 27.27]], "largest_force_eV_per_A": 0.035}, "notes_on_the_results": {"warnings": ["In the slab of KNbO₃, the elements' potentials have shifted from the bulk's by amounts that differ by 0.28 eV, and their mean places its edges.", "KNbO₃'s bare levels, and so the dipole, are those of its partly filled plane, and may be far from a real surface's. So may the line-up, where the crystals hardly bond."]}, "run_times": ["structure search with the learned potential PET-MAD and D3 (100 atoms): 186 s on 16 vCPUs (AMD EPYC).", "r²SCAN+rVV10 potentials and edges of a bulk crystal in our DFT code, 2 runs (5 atoms): 4 to 8 s each on 16 vCPUs (AMD EPYC, Intel Xeon).", "HSE06 band edges of a bulk crystal in our DFT code, 2 runs (5 atoms): 6 to 7 s each on 16 vCPUs (AMD EPYC).", "r²SCAN+rVV10 relaxation of a slab in our DFT code, 5 runs (50 to 100 atoms): 72 to 521 s each on 16 vCPUs (AMD EPYC).", "r²SCAN+rVV10 single point of a slab in our DFT code, 5 runs (50 to 100 atoms): 25 to 100 s each on 16 vCPUs (AMD EPYC, Intel Xeon)."]}